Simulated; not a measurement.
{"property": "energy of slip along a plane", "host": "Rh", "host_structure": "fcc", "slip": "slip by 1/2[1 -1 0] on (1 1 1)", "series": ["The slip by 1/2[1 -1 0] on (1 1 1) in fcc crystals", "Slip in fcc Rh"], "definition": "It's the generalised stacking-fault energy: the excess over the perfect crystal, for each unit of area, as the crystal above a plane slips on that below. Its highest value is the unstable fault energy, and isn't a dislocation's Peierls barrier. On the straight path the atoms and the cell relax only along the normal. Its second half mirrors its first. On the free path they also relax sideways, at right angles to the vector. No atom relaxes along the vector, and the plane keeps its smallest cell, so a lower route may exist.", "method": "r²SCAN, with plane waves and PAW, in a leaning periodic cell of 10 atoms with no vacuum, and one slip plane in its 22 Å. The learned potential PET-MAD mapped 99 shifts, up to 0.9 Å to either side of the straight path. Its lowest route gave the free path's starts. The plane waves faded out smoothly about a cutoff of 450 eV, with Gaussian smearing of 0.2 eV, and energies are taken to zero width. It was relaxed on 17×17×2 k-points, and its energy is on 32×32×4. The DFT code's search for lower electronic states ran on each final structure, and included magnetic ones. PBEsol, RPBE and LDA repeated the highest points as single points on r²SCAN's structures, at 360, 360 and 360 eV. The structures were scaled by 0.995 for PBEsol, 1.014 for RPBE and 0.988 for LDA, which brings the pure host to that functional's own volume. There is no spin–orbit coupling, and no vibration or temperature. Neighbours are listed out to 3.28 Å, or to 1.22 times the nearest one's distance if that is more.", "known_errors": "The energy of slip hasn't been checked against measurements. Cells half as long again moved six curves' tops by 0.3% on average. A search on a wider grid, with about four times the points, found no lower unbroken path for any of 20 curves drawn at random.", "geometry_r2SCAN": {"vector_in_the_printed_cells_ang": [1.344, -2.328, 0.0], "its_length_ang": 2.688, "gap_between_the_atomic_planes_ang": 2.195}, "straight_path": {"highest_energy_mJ_per_m2": {"r2SCAN": 968, "PBEsol": 1055, "RPBE": 868, "LDA": 1097}, "agreement": "The methods agree on the sign. They span 229, or 23% of their mean size.", "its_share_of_the_vector": 0.5, "steepest_slope_r2SCAN_GPa": 13.37, "curve_r2SCAN": {"share_of_the_vector": [0.1, 0.2, 0.3, 0.4, 0.5], "energy_mJ_per_m2": [171, 516, 792, 930, 968], "restoring_stress_GPa": [11.29, 12.45, 7.62, 3.0, 0.0], "expansion_along_the_normal_ang": [0.02, 0.07, 0.12, 0.16, 0.16], "shortest_distance_across_the_plane_ang": ["Rh–Rh 2.59", "Rh–Rh 2.56", "Rh–Rh 2.54", "Rh–Rh 2.54", "Rh–Rh 2.53"]}, "at_the_highest_point_r2SCAN": {"on_the_coarser_mesh_mJ_per_m2": 973, "nearest_inequivalent_atoms": [{"element": "Rh", "height_ang": -3.38, "neighbours_ang": "3 Rh at 2.668, 9 Rh at 2.687", "bader_charge_e": 0.02}, {"element": "Rh", "height_ang": -1.2, "neighbours_ang": "1 Rh at 2.532, 3 Rh at 2.668, 6 Rh at 2.688, 2 Rh at 3.166", "bader_charge_e": -0.01}], "cell_ang": [[2.688, 0.0, 0.0], [1.344, 2.328, 0.0], [-0.672, -0.388, 22.111]], "atoms_ang": ["Rh 1.344 0.776 1.091", "Rh 2.688 1.552 3.287", "Rh 0.000 0.000 5.482", "Rh 1.344 0.776 7.674", "Rh 2.688 1.552 9.845", "Rh 2.016 1.164 12.255", "Rh 3.360 1.940 14.425", "Rh 0.672 0.388 16.618", "Rh 2.016 1.164 18.812", "Rh 3.360 1.940 21.008"]}}, "free_path": {"highest_energy_mJ_per_m2": {"r2SCAN": 493, "PBEsol": 522, "RPBE": 433, "LDA": 547}, "agreement": "The methods agree on the sign. They span 114, or 23% of their mean size.", "its_share_of_the_vector": 0.72, "curve_r2SCAN": {"share_of_the_vector": [0.1, 0.2, 0.3, 0.4, 0.5, 0.6, 0.7, 0.72, 0.8, 0.9], "energy_mJ_per_m2": [162, 417, 489, 359, 249, 359, 489, 493, 417, 162], "restoring_stress_GPa": [10.04, 6.88, -1.83, -6.59, 0.0, 6.59, 1.83, 0.1, -6.88, -10.05], "expansion_along_the_normal_ang": [0.02, 0.06, 0.06, 0.02, 0.0, 0.02, 0.06, 0.06, 0.06, 0.02], "move_to_the_side_ang": [-0.05, -0.21, -0.44, -0.67, -0.77, -0.67, -0.44, -0.39, -0.21, -0.05], "shortest_distance_across_the_plane_ang": ["Rh–Rh 2.61", "Rh–Rh 2.62", "Rh–Rh 2.64", "Rh–Rh 2.63", "Rh–Rh 2.70", "Rh–Rh 2.63", "Rh–Rh 2.64", "Rh–Rh 2.65", "Rh–Rh 2.62", "Rh–Rh 2.61"]}, "at_the_highest_point_r2SCAN": {"on_the_coarser_mesh_mJ_per_m2": 503, "nearest_inequivalent_atoms": [{"element": "Rh", "height_ang": -3.32, "neighbours_ang": "2 Rh at 2.673, 9 Rh at 2.687, 1 Rh at 2.693", "bader_charge_e": 0.01}, {"element": "Rh", "height_ang": -1.14, "neighbours_ang": "2 Rh at 2.648, 2 Rh at 2.673, 6 Rh at 2.688, 1 Rh at 2.693, 1 Rh at 3.192", "bader_charge_e": -0.01}], "cell_ang": [[2.688, 0.0, 0.0], [1.344, 2.328, 0.0], [-0.717, -1.097, 22.006]], "atoms_ang": ["Rh 1.335 0.771 1.062", "Rh 2.678 1.546 3.257", "Rh -0.012 -0.007 5.452", "Rh 1.334 0.770 7.643", "Rh 2.698 1.557 9.827", "Rh 1.942 0.439 12.108", "Rh 3.305 1.225 14.292", "Rh 0.620 -0.325 16.483", "Rh 1.961 0.449 18.678", "Rh 3.304 1.225 20.873"]}}, "perfect_crystal_r2SCAN": {"space_group": "Fm-3m (225)", "unstrained_cell_to_which_the_indices_refer": {"a_ang": 3.801, "b_ang": 3.801, "c_ang": 3.801, "alpha": 90.0, "beta": 90.0, "gamma": 90.0}, "bulk_modulus_at_fixed_shape_and_sites_GPa": 281, "atoms": [{"element": "Rh", "neighbours_ang": "12 Rh at 2.688", "bader_charge_e": 0.0}]}, "run_times": ["r²SCAN relaxation of the perfect crystal, in the DFT code (1 atoms): 13 s on 8 vCPUs (AMD EPYC).", "a search of paths of slip on the learned potential PET-MAD (6 atoms): 25 s on 16 vCPUs (Intel Xeon).", "r²SCAN single points of the perfect crystal, in the DFT code (10 atoms): 178 s on 8 vCPUs (AMD EPYC).", "r²SCAN relaxations and single points along a slip, in the DFT code, 4 runs (10 atoms): 313 to 2,510 s each on 16 vCPUs (AMD EPYC).", "PBEsol search for the perfect crystal's volume, in the DFT code (1 atoms): 7 s on 8 vCPUs (AMD EPYC).", "PBEsol single points on r²SCAN's structures, in the DFT code (10 atoms): 197 s on 16 vCPUs (AMD EPYC).", "RPBE search for the perfect crystal's volume, in the DFT code (1 atoms): 8 s on 8 vCPUs (AMD EPYC).", "RPBE single points on r²SCAN's structures, in the DFT code (10 atoms): 285 s on 16 vCPUs (AMD EPYC).", "LDA search for the perfect crystal's volume, in the DFT code (1 atoms): 5 s on 8 vCPUs (AMD EPYC).", "LDA single points on r²SCAN's structures, in the DFT code (10 atoms): 164 s on 16 vCPUs (AMD EPYC)."]}